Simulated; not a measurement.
{"series": "Adsorption of AlMe2Cl on NHx-ended nitrides", "what_changes": "the nitride", "about": "These values are gathered from the members' own records, and the series may have further members that aren't given here. A pair of members is compared in the methods that have both. The methods disagree on it if two put it in opposite orders, each by more than any stated margin, and it's otherwise too close to tell if one is within that margin. Signs are counted likewise. A percentage is null where the mean size is within the margin. Agreement between methods doesn't show that they're right.", "quantities": [{"quantity": "adsorption energy, in eV", "methods_and_checks": ["Plane-wave PAW DFT, with one adsorbate in a periodic slab's cell. A learned potential proposed the poses, r²SCAN+rVV10 relaxed the best, and the other functionals took its lowest structure, which they relaxed again on metals and left as it was elsewhere, so another form may be lower in them. Each value is for the lowest structure found in which the adsorbate stays whole, counted from the clean slab and the free adsorbate, and is negative for binding. A member that reacted in every start, or in effect in its lowest structure, is missing. Reactions weren't searched for and no barrier was calculated, so a member with no remark on a lower product may be only metastable too. Members can also differ in their cell, as each one's coverage shows, and unlike surfaces in their slab's thickness and in how fully they're ended."], "members": [{"member": "AlN(0001), with NH₂ on three in four of the top Al atoms and NH₃ on the rest", "note": "1.0 per nm²; Al bonded to the surface's N at 2.03 Å, hydrogen-bonded; counted from the monomer, though its vapour can be largely dimers; its class is unchecked against measurements", "r²SCAN+rVV10": -1.41, "rev-vdW-DF2": -1.18, "RPBE-D3": -1.31, "HSE06-D3": -1.47, "ωB97M-V": -1.42}, {"member": "β-Si₃N₄(0001) with 6.0 NH₂ and 6.0 NH per nm²", "note": "0.7 per nm²; Al bonded to the surface's N at 1.99 Å, hydrogen-bonded; counted from the monomer, though its vapour can be largely dimers; its class is unchecked against measurements", "r²SCAN+rVV10": -1.78, "rev-vdW-DF2": -1.6, "RPBE-D3": -1.65, "HSE06-D3": -1.9, "ωB97M-V": -1.75}, {"member": "TiN(111), with a full layer of NH in the places of the next N", "note": "1.1 per nm²; Al bonded to the surface's N at 1.93 Å, hydrogen-bonded, with 1 N–H bond of the slab opened; counted from the monomer, though its vapour can be largely dimers; its class is unchecked against measurements", "r²SCAN+rVV10": -1.5, "rev-vdW-DF2": -1.28, "vdW-DF2": -0.93}, {"member": "GaN(0001), with NH₂ on three in four of the top Ga atoms and NH₃ on the rest", "note": "1.0 per nm²; Al bonded to the surface's N at 2.03 Å, hydrogen-bonded; counted from the monomer, though its vapour can be largely dimers; its class is unchecked against measurements", "r²SCAN+rVV10": -1.4, "rev-vdW-DF2": -1.15, "RPBE-D3": -1.24, "HSE06-D3": -1.46, "ωB97M-V": -1.38}, {"member": "θ-TaN(0001), with a full layer of NH in the places of the next N", "note": "1.1 per nm²; Al bonded to the surface's N at 1.99 Å, hydrogen-bonded; counted from the monomer, though its vapour can be largely dimers; its class is unchecked against measurements", "r²SCAN+rVV10": -1.23, "rev-vdW-DF2": -0.99, "vdW-DF2": -0.67}], "agreement": {"margin": 0.05, "all methods": {"on_each_member's_sign": {"agree": 5, "disagree": 0}, "on_each_pair's_order": {"agree": 9, "disagree": 0, "too_close_to_tell": 1}}, "rev-vdW-DF2 against r²SCAN+rVV10": {"on_each_member's_sign": {"agree": 5, "disagree": 0}, "on_each_pair's_order": {"agree": 9, "disagree": 0, "too_close_to_tell": 1}, "mean_difference": 0.224, "mean_absolute_difference_as_percent_of_the_mean_size": 15.3, "mean_absolute_difference_in_changes_between_members_as_percent_of_their_mean_size": 13.3}, "RPBE-D3 against r²SCAN+rVV10": {"on_each_member's_sign": {"agree": 3, "disagree": 0}, "on_each_pair's_order": {"agree": 2, "disagree": 0, "too_close_to_tell": 1}, "mean_difference": 0.13, "mean_absolute_difference_as_percent_of_the_mean_size": 8.5, "mean_absolute_difference_in_changes_between_members_as_percent_of_their_mean_size": 15.8}, "HSE06-D3 against r²SCAN+rVV10": {"on_each_member's_sign": {"agree": 3, "disagree": 0}, "on_each_pair's_order": {"agree": 2, "disagree": 0, "too_close_to_tell": 1}, "mean_difference": -0.08, "mean_absolute_difference_as_percent_of_the_mean_size": 5.2, "mean_absolute_difference_in_changes_between_members_as_percent_of_their_mean_size": 15.8}, "ωB97M-V against r²SCAN+rVV10": {"on_each_member's_sign": {"agree": 3, "disagree": 0}, "on_each_pair's_order": {"agree": 2, "disagree": 0, "too_close_to_tell": 1}, "mean_difference": 0.0133, "mean_absolute_difference_as_percent_of_the_mean_size": 1.3, "mean_absolute_difference_in_changes_between_members_as_percent_of_their_mean_size": 10.5}, "vdW-DF2 against r²SCAN+rVV10": {"on_each_member's_sign": {"agree": 2, "disagree": 0}, "on_each_pair's_order": {"agree": 1, "disagree": 0}, "mean_difference": 0.565, "mean_absolute_difference_as_percent_of_the_mean_size": 41.4, "mean_absolute_difference_in_changes_between_members_as_percent_of_their_mean_size": 3.7}}}]}